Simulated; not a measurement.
{"film": "amorphous In–Ga–Zn oxide (In:Ga:Zn = 2:1:3)", "defect": "an oxygen vacancy", "series": "Oxygen vacancies in amorphous In–Ga–Zn oxide (In:Ga:Zn = 2:1:3), from site to site", "method": "Plane-wave PAW DFT in our DFT code, at the one k-point (¼, ¼, ¼) and at the film's own fixed lattice. r²SCAN found the structures, with the middle of a smooth cutoff at 330 eV in the searches and then at 540 eV. HSE06, DD-PBE0 and HISS are single points at those structures, at 510 eV. DD-PBE0 has 1/ε∞ = 0.26 of exact exchange, by the film's calculated ε∞, and HISS is a double range-separated hybrid. An even number of electrons was relaxed without spin, and then tested for a lower magnetic state in r²SCAN, but in the hybrids only at saddles with a narrow gap. \"HSE06, relaxed\" is no single point, but has each structure converged again in HSE06. At each charge DFT relaxed starting structures about the site, and for a full shell that stayed there a learned potential proposed more. The lowest form at the site was taken, which needn't be the lowest in the cell. Where hops were searched, it then settled, step by step, into any lower minimum that it reaches with its electrons kept, either over less than 0.2 eV or, if that minimum is no hop away, by a way no higher than its lowest hop. Values are for the settled form unless they say otherwise. A vacancy lies at that O site of the perfect film which is left over when all O are matched to those by the least movement, so it can move while trapped electrons stay on some of the same metals. An ionised one often settles at another site, and its main level then includes that move. Annealing, which wasn't done, would let an ionised one find lower sites and the glass close up further about it, and so raise its levels. A hop moves an O or H by over 1.5 Å to another site, or changes what an H is bonded to. It keeps any trapped electrons at every minimum and saddle on its way, and in r²SCAN has a barrier back of at least 0.15 eV. Its barrier is r²SCAN's highest saddle over the start, with no zero-point energy or correction for images. Where it has several, those within 0.1 eV of that one were tested too, and some lower ones, as where its prefactor is large. Its rate adds the waiting time over any of them that lengthens the wait by a quarter or more in some method. An untested one may still be the slowest. A rate is along that one way, and counts no time in any minimum but the start. A hop's end may fall further. A single hop may be undone, so these aren't the activation energies of diffusion. Climbing-image nudged elastic bands (NEBs) ran towards the likeliest neighbouring minima. A saddle was sought at each hump, and any that converged was relaxed down both sides, until saddles, or NEBs with no hump, joined the two ends, or a few rounds had run. The lowest hops found are given, with each sort of end in turn. Rates are from harmonic transition-state theory with quantum modes and no thermal expansion, times Skodje and Truhlar's tunnelling factor for a parabolic barrier. A prefactor is one saddle's rate divided by exp(−barrier/kT), so it includes the zero-point energy, which the barrier leaves out. Every method's rate has r²SCAN's prefactor, in which any other mode within 15 cm⁻¹ of zero counts as 15. The modes are the whole cell's, at the lower cutoff. Structures and charges are r²SCAN's. In, Ga and Zn count as bonded to O within 2.65, 2.35 and 2.5 Å, and to H within 2.45, 2.2 and 2.25. A bond to O is broken or made if it passes that by 0.15 Å on both sides. Coordinates are in Å from the O, the vacant site, the H or the middle of two H.", "film's_making": "The film is modelled by 7 cubic, periodic and stoichiometric cells of 162 atoms, with no surface and no hydrogen of their own. A learned potential cooled each from a melt, at 10 K/ps from 1,900 to 700 K, at no pressure. 3 more of this film's cells were dropped for beginning to crystallise. r²SCAN relaxed the cells to zero pressure, though a cube keeps a shear stress of about 1 GPa, and aged them: it put a vacancy (neutral, and +2) or a proton at each O, or a hydride beside each metal atom, relaxed, undid that and relaxed again, and kept any form that was over 0.04 eV lower with no O–O or metal–metal bond. A wider search can still find lower ones. A sputtered or ALD film isn't made so, and its structure may differ.", "known_errors": "At 34 sites r²SCAN's search was repeated with twice the effort and another seed. Of their 50 lowest barriers, 37 stayed within 0.05 eV. The rest moved by a median of 24%, and three several-fold, mostly as the defect began in another form. At the full cutoff and with opposite finite differences, 12 hops' r²SCAN prefactors moved by 0.08 of a decade (root mean square; 20%), but the harmonic approximation itself wasn't tested. Converged again in cells eight times as large, in r²SCAN at the lower cutoff, 61 barriers moved by 0.10 eV (root mean square; 12% of their mean), and most where the defect rearranges the film widely. Nine more had saddles whose filled level lay over r²SCAN's conduction edge or within 0.3 eV of it, and at least four of those ionised. Even with their electrons kept at the defect, the nine fell by 25% on average (17% in HSE06 at those structures), and two by over 75%. At the same structures, 31 r²SCAN barriers differed in VASP by 0.05 eV (root mean square; 6%). Against the RPA at the same structures, 36 barriers of defects with H were on average 12% lower in r²SCAN, and 7 to 8% in HSE06 and DD-PBE0, while HISS's scattered by 12%. For 24 of bare vacancies, the root mean square difference was 5% in HSE06 and DD-PBE0, 10% in r²SCAN and 14% in HISS. ", "lab_check": "We found no measured barrier or rate that is known to be this defect's, so these values are unchecked. Models of films' anneals and transistors' drift that were built on like calculations have missed their tests against measurements.", "cell": {"atoms": "In24 Ga12 Zn36 O90", "side_Å": 12.69, "film's_density_g/cm³": 6.06}, "site": "cell 3, site 121 (In2Zn2), an O that was chosen at random, apart from its cell's others", "charges": [{"charge": "+2", "start": {"vacant_O_site_in_the_perfect_film": {"its_metals_(and_how_many_O_each_has)": "Zn at 1.98 Å (4 O), Zn at 2.02 Å (4 O), In at 2.07 Å (4 O), In at 2.23 Å (6 O)", "Bader_charge_e": -1.29, "electron's_potential_energy_over_the_mean_at_O_eV": -0.15}}, "search": "13 relaxations at neighbouring places, 20 NEBs and 23 saddles", "hops": [{"hop": "the vacancy moves", "saddles_on_the_way": 2, "film's_change": {"furthest_move": "O by 2.76 Å", "move_over_0.5_Å": "2 O and 2 Zn", "bonds_broken": "2 In–O, 1 Ga–O and 3 Zn–O", "bonds_made": "3 In–O and 3 Zn–O"}, "saddle": {"its_unstable_mode_moves_most": "O", "moving_O's_metals": "Zn at 1.91 Å (4 O), In at 2.18 Å (6 O), In at 2.41 Å (5 O)", "atoms_within_3.5_Å_of_the_moving_O_xyz": "O 0.00 0.00 0.00; Zn 0.10 -0.94 -1.66; In -1.41 1.65 0.17; In 2.21 0.64 0.73; O 1.16 0.02 2.39; Ga 1.04 1.83 -1.91; O -1.96 0.60 2.07; O -0.76 2.10 -2.01; O 1.58 0.17 -2.55; In -2.12 -1.37 1.66; O 1.86 2.45 -0.34; Zn -0.17 1.24 2.92; O 1.30 -2.53 -1.48; O -1.49 -0.95 -2.71; O 3.05 -1.10 -0.08; In 1.74 -2.69 0.64; O -0.19 2.78 1.74; O -3.13 0.80 -0.72", "imaginary_wavenumber_cm⁻¹": 121}, "end": {"metals_about_the_emptied_site": "In2GaZn"}, "end_over_the_start_eV": {"r²SCAN": -1.94, "HSE06": -2.02, "DD-PBE0": -2.02, "HISS": -2.05}, "barrier_eV": {"r²SCAN": 0.39, "HSE06": 0.4, "DD-PBE0": 0.41, "HISS": 0.45, "HSE06, relaxed": 0.43}, "barrier's_range_across_methods": {"eV": 0.06, "percent_of_their_mean": 14}, "zero-point_change_eV": -0.02, "rates": {"100 °C": {"prefactor_THz": 6.8, "log10_of_the_rate_per_second": {"r²SCAN": 7.6, "HSE06": 7.4, "DD-PBE0": 7.3, "HISS": 6.8, "HSE06, relaxed": 7.1}, "range_in_decades": 0.8}, "250 °C": {"prefactor_THz": 6.8, "log10_of_the_rate_per_second": {"r²SCAN": 9.1, "HSE06": 9.0, "DD-PBE0": 8.9, "HISS": 8.5, "HSE06, relaxed": 8.7}, "range_in_decades": 0.6}, "400 °C": {"prefactor_THz": 6.8, "log10_of_the_rate_per_second": {"r²SCAN": 9.9, "HSE06": 9.8, "DD-PBE0": 9.8, "HISS": 9.5, "HSE06, relaxed": 9.6}, "range_in_decades": 0.4}}, "notes": ["At the end, relaxing in HSE06 led to another structure, with a move of 1.0 Å, so that has no value."]}, {"hop": "the vacancy moves", "saddles_on_the_way": 2, "film's_change": {"furthest_move": "O by 2.15 Å", "move_over_0.5_Å": "2 O, 1 Zn and 1 Ga", "bonds_broken": "1 In–O, 1 Ga–O and 2 Zn–O", "bonds_made": "2 In–O and 2 Zn–O"}, "saddle": {"its_unstable_mode_moves_most": "O", "moving_O's_metals": "Ga at 1.84 Å (4 O), Zn at 2.04 Å (4 O), Zn at 2.19 Å (4 O)", "atoms_within_3.5_Å_of_the_moving_O_xyz": "O 0.00 0.00 0.00; Ga -1.27 -0.29 1.30; Zn -0.24 2.03 -0.12; Zn 1.37 -1.05 1.35; Ga -1.43 -0.14 -2.20; Zn 0.92 -2.10 -1.41; O -1.85 1.51 -1.27; O -0.07 -0.98 2.59; O -1.25 1.41 2.10; O 2.24 -1.83 -0.10; O 1.35 2.25 -1.29; O -0.73 -1.84 -2.36; O -2.88 -1.03 0.86; O 2.14 -0.70 -2.53", "imaginary_wavenumber_cm⁻¹": 87}, "end": {"metals_about_the_emptied_site": "Ga2Zn"}, "end_over_the_start_eV": {"r²SCAN": -0.44, "HSE06": -0.54, "DD-PBE0": -0.55, "HISS": -0.66, "HSE06, relaxed": -0.52}, "barrier_eV": {"r²SCAN": 0.43, "HSE06": 0.42, "DD-PBE0": 0.43, "HISS": 0.44, "HSE06, relaxed": 0.44}, "barrier's_range_across_methods": {"eV": 0.02, "percent_of_their_mean": 4}, "zero-point_change_eV": 0.0, "rates": {"100 °C": {"prefactor_THz": 4.3, "log10_of_the_rate_per_second": {"r²SCAN": 6.8, "HSE06": 6.9, "DD-PBE0": 6.8, "HISS": 6.7, "HSE06, relaxed": 6.7}, "range_in_decades": 0.2}, "250 °C": {"prefactor_THz": 4.6, "log10_of_the_rate_per_second": {"r²SCAN": 8.5, "HSE06": 8.6, "DD-PBE0": 8.5, "HISS": 8.5, "HSE06, relaxed": 8.4}, "range_in_decades": 0.2}, "400 °C": {"prefactor_THz": 4.7, "log10_of_the_rate_per_second": {"r²SCAN": 9.4, "HSE06": 9.5, "DD-PBE0": 9.5, "HISS": 9.4, "HSE06, relaxed": 9.4}, "range_in_decades": 0.1}}}, {"hop": "the vacancy moves", "saddles_on_the_way": 3, "at_the_highest": "a rearrangement on the way", "film's_change": {"furthest_move": "O by 3.36 Å", "move_over_0.5_Å": "2 O, 3 Zn and 1 Ga", "bonds_broken": "1 In–O, 2 Ga–O and 5 Zn–O", "bonds_made": "3 In–O, 1 Ga–O and 5 Zn–O"}, "saddle": {"its_unstable_mode_moves_most": "O", "moving_O's_metals": "Ga at 1.93 Å (5 O), Zn at 1.95 Å (4 O), Zn at 2.07 Å (5 O)", "atoms_within_3.5_Å_of_the_moving_O_xyz": "O 0.00 0.00 0.00; Ga 0.09 -1.92 -0.22; Zn 0.21 1.94 0.02; Zn -1.86 -0.08 -0.89; Ga 1.61 0.27 2.09; O -0.80 -1.76 -1.88; O -0.87 -2.45 1.28; O 1.54 2.03 1.48; O 1.85 -2.39 -0.29; O -2.94 0.46 0.71; O -0.06 0.15 3.16; In 0.36 -0.54 -3.15; O 2.25 -0.09 -2.41; O -2.11 1.45 -2.10; O 1.06 2.67 -1.72; O 1.82 -1.61 2.43; O -1.17 3.23 0.51", "imaginary_wavenumber_cm⁻¹": 93}, "end": {"metals_about_the_emptied_site": "Ga2Zn"}, "end_over_the_start_eV": {"r²SCAN": -2.12, "HSE06": -2.24, "DD-PBE0": -2.25, "HISS": -2.41, "HSE06, relaxed": -2.2}, "barrier_eV": {"r²SCAN": 0.51, "HSE06": 0.61, "DD-PBE0": 0.63, "HISS": 0.83, "HSE06, relaxed": 0.65}, "barrier's_range_across_methods": {"eV": 0.32, "percent_of_their_mean": 50}, "zero-point_change_eV": -0.08, "other_saddles_that_slow_it": [{"over_r²SCAN's_highest_eV": {"r²SCAN": -0.02, "HSE06": -0.01, "DD-PBE0": -0.01, "HISS": 0.03}, "imaginary_wavenumber_cm⁻¹": 76, "zero-point_change_eV": -0.08, "prefactor_THz": {"100 °C": 11.0, "250 °C": 8.1, "400 °C": 7.0}}], "rates": {"100 °C": {"prefactor_THz": 30.0, "log10_of_the_rate_per_second": {"r²SCAN": 6.2, "HSE06": 4.8, "DD-PBE0": 4.5, "HISS": 1.3, "HSE06, relaxed": 4.2}, "range_in_decades": 4.9}, "250 °C": {"prefactor_THz": 22.0, "log10_of_the_rate_per_second": {"r²SCAN": 8.0, "HSE06": 7.0, "DD-PBE0": 6.8, "HISS": 4.5, "HSE06, relaxed": 6.6}, "range_in_decades": 3.5}, "400 °C": {"prefactor_THz": 20.0, "log10_of_the_rate_per_second": {"r²SCAN": 9.0, "HSE06": 8.2, "DD-PBE0": 8.1, "HISS": 6.3, "HSE06, relaxed": 7.9}, "range_in_decades": 2.7}}, "notes": ["Its rates count the other saddle given too, while the barrier and the prefactor beside them are those of r²SCAN's highest alone. A height over it is from single points at both saddles, as the search left them, with spin tested only at a narrow gap. Relaxed HSE06 takes HSE06's."]}]}, {"charge": "0", "start": {"vacant_O_site_in_the_perfect_film": {"its_metals_(and_how_many_O_each_has)": "Zn at 1.98 Å (4 O), Zn at 2.02 Å (4 O), In at 2.07 Å (4 O), In at 2.23 Å (6 O)", "Bader_charge_e": -1.29, "electron's_potential_energy_over_the_mean_at_O_eV": -0.15}, "trapped_electrons": {"of_the_highest_filled_level": "In with 3 O has 21% (and gains 0.74 e), Zn with 3 O has 14% (and gains 0.30 e)", "closest_of_those_metals": "In–Zn at 2.64 Å, against 3.10 in the perfect film"}}, "search": "14 relaxations at neighbouring places, 10 NEBs and 13 saddles", "ionising": "It can give electrons to the conduction band. In r²SCAN the lowest such way found has its top 0.90 eV over the start. That is only an upper bound, and has no rate, since the band lies well over its true edge at this k-point. That way is lower than any hop that was found at this charge, so in r²SCAN it would probably ionise first.", "hops": [{"hop": "the vacancy moves", "saddles_on_the_way": 1, "film's_change": {"furthest_move": "O by 2.61 Å", "move_over_0.5_Å": "1 O", "bonds_broken": "1 In–O and 2 Zn–O", "bonds_made": "1 In–O and 1 Zn–O"}, "saddle": {"its_unstable_mode_moves_most": "O", "moving_O's_metals": "Zn at 1.92 Å (4 O), Zn at 2.01 Å (4 O), In at 2.11 Å (5 O), Zn at 2.44 Å (4 O)", "atoms_within_3.5_Å_of_the_moving_O_xyz": "O 0.00 0.00 0.00; Zn 0.04 1.53 -1.16; Zn -1.07 -1.59 0.61; In 1.59 -0.21 1.36; Zn 0.63 -1.38 -1.91; O 0.69 -2.20 1.37; O -0.60 -2.61 -0.93; In -1.95 0.79 2.03; O 0.27 3.01 0.13; O 2.86 1.24 0.28; O -1.56 1.58 -2.23", "imaginary_wavenumber_cm⁻¹": 266}, "end": {"trapped_electrons": {"of_the_highest_filled_level": "Zn with 3 O has 18% (and gains 0.52 e), In with 5 O has 11% (and gains 0.39 e), Zn with 3 O has 10% (and gains 0.24 e)", "closest_of_those_metals": "Zn–Zn at 2.77 Å, against 3.16 in the perfect film"}, "metals_about_the_emptied_site": "In2Zn2"}, "end_over_the_start_eV": {"r²SCAN": 0.19, "HSE06": 0.29, "DD-PBE0": 0.3, "HISS": 0.42, "HSE06, relaxed": 0.28}, "barrier_eV": {"r²SCAN": 1.52, "HSE06": 1.81, "DD-PBE0": 1.91, "HISS": 2.27, "HSE06, relaxed": 1.81}, "barrier's_range_across_methods": {"eV": 0.75, "percent_of_their_mean": 40}, "zero-point_change_eV": -0.06, "rates": {"100 °C": {"prefactor_THz": 120.0, "log10_of_the_rate_per_second": {"DD-PBE0": -11.8, "HISS": -16.6}, "range_in_decades": 4.8}, "250 °C": {"prefactor_THz": 99.0, "log10_of_the_rate_per_second": {"DD-PBE0": -4.4, "HISS": -7.9}, "range_in_decades": 3.4}, "400 °C": {"prefactor_THz": 91.0, "log10_of_the_rate_per_second": {"DD-PBE0": -0.4, "HISS": -3.0}, "range_in_decades": 2.7}}, "notes": ["At the saddle, in r²SCAN, HSE06 and relaxed HSE06, the highest filled level lies over the conduction edge or within 0.3 eV of it, so in a larger cell the band may take its electrons.", "At the saddle, in HISS, two electrons are unpaired, though the structure was found without spin.", "At the saddle, the program warns of gap_may_close in HSE06."]}]}], "note_on_the_runs": "A run of rough relaxations has up to four, with the time of all and the steps of the longest.", "run_times": ["rough r²SCAN relaxations of a search, in our DFT code, 8 runs (161 atoms): 128 to 1,256 s each on 4 vCPUs (AMD EPYC, Intel Xeon).", "rough r²SCAN bands, with their saddles and descents, in our DFT code, 25 runs (161 atoms): 258 to 2,238 s each on 8 vCPUs (AMD EPYC, Intel Xeon).", "rough r²SCAN bands, with their saddles and descents, in our DFT code, 5 runs (161 atoms): 493 to 1,234 s each on 4 vCPUs (AMD EPYC, Intel Xeon).", "r²SCAN saddle search and single point, in our DFT code, 5 runs (161 atoms): 224 to 431 s each on 8 vCPUs (AMD EPYC, Intel Xeon).", "single points in HSE06, DD-PBE0, HISS, with the search for lower states, in our DFT code, 8 runs (161 atoms): 41 to 193 s each on one H100.", "HSE06 saddle search and single point, in our DFT code, 4 runs (161 atoms): 31 to 62 s each on one H100.", "r²SCAN relaxation and single point, in our DFT code, 4 runs (161 atoms): 207 to 275 s each on 8 vCPUs (AMD EPYC, Intel Xeon).", "HSE06 relaxation and single point, in our DFT code, 4 runs (161 atoms): 25 to 29 s each on one H100.", "the whole cell's rough r²SCAN force constants, by finite differences, in our DFT code, 7 runs (161 atoms): 170 to 225 s each on one H100.", "single points in r²SCAN, HSE06, DD-PBE0, HISS, with the search for lower states, in our DFT code, 2 runs (161 atoms): 41 s each on one H100."]}